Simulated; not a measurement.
{"formula": "Nb2Mn12P7", "space_group": "P-6", "property": "magnetic ground state among collinear orders", "method": {"name": "r²SCAN", "program": "dft", "known_error": "On metals of V to Ni other than oxides and halides in our tests, it told rightly whether a magnet has a net moment or is an antiferromagnet in 82 of 96, made strong magnets' net moments 14% too large on average, and gave moments to 13 of 22 that have no magnetic order. Its competing phases and elements may have used any of our builds. Put on one zero, their energies agreed within 0.13 meV per atom in nine of ten, but about one magnetic run in fifty ended in another state."}, "notes": ["The moments are spins alone, and a site's is that within a sphere whose radius is about 0.4 of its atom's shortest bond.", "A label such as Nb1 counts that element's sites, in the structure's order.", "Plain r²SCAN's moments in the antiferromagnetic metals that we tested were about right where the measured ones are large, but 1 to 2 μB too high where those are about 2 μB or less. Plain r²SCAN also gives moments, small or large, to many metals that have no magnetic order.", "r²SCAN's large moments on Mn made several metals' volumes over 5% too large in our tests."], "caution": "Some of these results are doubtful; see the notes after them.", "values": {"magnetic_order": "antiferromagnetic", "kind_of_order_is_decided_in_this_method": true, "net_moment_μB_per_formula_unit": 0.0, "site_moments_μB": {"Nb1": [0.13, -0.13], "Nb2": [0.1, -0.1], "Mn1": [2.51, -2.51, 2.02, -2.02], "Mn2": [2.6, -2.6, 2.38, -2.38, 2.07, -2.07], "Mn3": [2.49, -2.49, 2.26, -2.26, 2.01, -2.01], "Mn4": [3.39, -3.39, 3.31, -3.31, 3.28, -3.28], "P2": [0.1, -0.1, 0.0], "P3": [0.09, -0.09, 0.0]}, "list_of_orders": [{"order": "the ground state's order (spins opposed in none of the Mn2–Mn3 pairs at 2.53 Å, none of the Mn1–Mn3 pairs at 2.54 Å, 2/3 of the Mn1–Mn2 pairs at 2.67 Å, none of the Mn1–Mn4 pairs at 2.72 Å and 2/3 of the Mn2–Mn4 pairs at 2.73 Å)", "energy_meV_per_magnetic_atom": -49}, {"order": "spins opposed in none of the Mn2–Mn3 pairs at 2.53 Å, 1/3 of the Mn1–Mn3 pairs at 2.54 Å, all of the Mn1–Mn2 pairs at 2.67 Å, none of the Mn1–Mn4 pairs at 2.72 Å and all of the Mn2–Mn4 pairs at 2.73 Å", "energy_meV_per_magnetic_atom": -45}, {"order": "spins opposed in none of the Mn2–Mn3 pairs at 2.53 Å, none of the Mn1–Mn3 pairs at 2.54 Å, 2/3 of the Mn1–Mn2 pairs at 2.67 Å, 1/3 of the Mn1–Mn4 pairs at 2.72 Å and all of the Mn2–Mn4 pairs at 2.73 Å", "energy_meV_per_magnetic_atom": -31}, {"order": "parallel spins", "energy_meV_per_magnetic_atom": 0}, {"order": "spins opposed in all of the Mn2–Mn3 pairs at 2.53 Å, none of the Mn1–Mn3 pairs at 2.54 Å, all of the Mn1–Mn2 pairs at 2.67 Å, none of the Mn1–Mn4 pairs at 2.72 Å and all of the Mn2–Mn4 pairs at 2.73 Å", "energy_meV_per_magnetic_atom": 38}]}, "structure": {"cell": {"a": 9.402, "c": 3.45}, "sites": [["Nb", "1a", 0, 0, 0], ["Nb", "1d", "1/3", "2/3", 0.5], ["Mn", "3j", 0.0992, 0.3827, 0], ["Mn", "3j", 0.3876, 0.222, 0], ["Mn", "3k", 0.0565, 0.7677, 0.5], ["Mn", "3k", 0.527, 0.0991, 0.5], ["P", "1e", "2/3", "1/3", 0], ["P", "3j", 0.091, 0.6205, 0], ["P", "3k", 0.2401, 0.0448, 0.5]], "relaxed_in": "r²SCAN", "starting_structure": "a guess, made by putting other elements into another crystal's structure, and relaxing or resizing it with learned potentials"}, "ground_state": {"method": "r²SCAN", "program": "dft", "energy_above_hull_meV_per_atom": 40}, "notes_on_the_results": {"notes": ["By their coarse meshes of k-points, the list's energies can be several meV off.", "Spins are parallel out to 2.54 Å, and opposed in 2/3 of the Mn1–Mn2 pairs at 2.67 Å and in none of the Mn1–Mn4 pairs at 2.72 Å.", "This is the lowest state found from 103 collinear starts. The list's distances and energies, per Mn, are from rougher runs with fewer k-points, on one structure close to the final one. With the two compared states relaxed and with the full k-points, this state lies 42 meV per Mn below parallel spins. The list leaves out further states, from −3.6 up.", "By our own fit to the orders' energies, the couplings compete. So a non-collinear order, which this search leaves out, is likely to be lower.", "In its magnetic order, a distortion strains the crystal by up to 0.6% and shifts atoms by up to 0.06 Å, which is averaged out in the structure that is given."]}}